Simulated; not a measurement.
{"property": "ideal tensile strength", "host": "TiO2", "host_structure": "anatase", "load": "tension along [0 0 1]", "series": ["Ideal strengths of anatase TiO2", "The ideal strength of anatase crystals in tension along [0 0 1]"], "definition": "The crystal is stretched along [0 0 1], which is z, with its atoms and the other five stresses relaxed. The x axis is along [1 0 0]. The ideal strength is the first peak of the true stress against the engineering strain, along a path that keeps the cell's periodicity and the symmetry that the load leaves. It is an upper bound for a crystal with no defects, and real ones usually fail far below it.", "method": "r²SCAN, PBEsol and RPBE each relaxed the crystal and followed its own path, in VASP 6.6.1 (a patched build), in a cell of 6 atoms with 256 k-points and Gaussian smearing of 0.07 eV. All values are from plane waves to 600 eV and the PAW datasets Ti_sv_GW and O_GW_new. Stresses were corrected for the basis's Pulay stress. An optimiser of ours relaxed whatever the load's symmetry leaves free, until what was left should change the stress by about 1% or 0.02 GPa, though a point, even the peak, can be some 6% high where the crystal is about to give way. The highest point was then nudged, within that symmetry, and relaxed again more tightly. A fall of under 2% or 0.03 GPa isn't counted as a peak. The peak is the highest calculated point, so its strain can be off by half a step, and its stress can be about 2% low. HSE06 is a single point at r²SCAN's peak, on 64 k-points. Its stress is the slope of its energy along that path, with r²SCAN's change to the finer mesh added, so it only estimates its own peak. The runs had no spin. r²SCAN's path was tested near its highest stress, and further back if it was unstable there. The test took the phonons by finite displacements (Phonopy), at the 4 wavevectors of a supercell of 24 atoms with 32 k-points, and long waves in every direction from the elastic constants under that stress. It misses instabilities at other wavevectors, and any that has healed by that strain. Wavevectors are in the conventional cell's reciprocal vectors. Gaps are those on the k-mesh. There is no spin–orbit coupling, zero-point motion or temperature.", "known_errors": "On the cases calculated so far, the main method missed its check against published measurements, most of them taken from abstracts or at second hand: the limit in tension should be at least the strength of the best whiskers, nanowires and sheets, and was 2.4 times that at the median of 31 axes. But it was over 10% below in 5, mostly fcc metals along [1 1 0], whose measurements are themselves doubtful. Over all, the order was right in 84% of the pairs whose measurements differ by over 30%. In a sample of cases, a finer k-mesh with less smearing moved most peaks by under 1%, but several metals' by up to 7%. Where a curve pauses, the mesh can also decide whether that pause counts as the first peak, and so change the value severalfold. Single points in a second code, our DFT code, on the same structures gave most peak stresses within 2%, and all over 1 GPa within 6%. Where PBEsol's peak was estimated in the same way as HSE06's, as a test, it missed that functional's own by 1% at the median, but by over 10% in a few cases.", "peak_stress_GPa": {"r2SCAN": 17.8, "PBEsol": 17.7, "RPBE": 13.5, "HSE06": 18.0}, "agreement": "The methods span 4.5 GPa, or 27% of their mean size.", "strain_at_the_peak_percent": {"r2SCAN": 22.5, "PBEsol": 22.5, "RPBE": 20.0}, "how_the_path_ends": {"r2SCAN, PBEsol and RPBE": "The stress passes through a smooth peak."}, "earlier_instability": "In r²SCAN the path becomes unstable at very roughly 15.0% strain and 15.1 GPa, which is 84% of its highest stress, by a long elastic wave that runs along about (0.7, -0.7, 0) in x, y and z and moves the atoms along (0.7, 0.7, 0). The tests place it only between 15.1 and 16.6 GPa. Beyond that the crystal would leave this path. It may fail there, or turn into a less symmetric form that carries more, which wasn't followed.", "peak_stress_over_modulus_under_this_load_r2SCAN": 0.147, "unstrained_crystal": {"space_group": "I4_1/amd (141)", "conventional_cell_to_which_the_indices_refer": {"r2SCAN": {"a_ang": 3.777, "c_ang": 9.583}, "PBEsol": {"a_ang": 3.77, "c_ang": 9.553}, "RPBE": {"a_ang": 3.823, "c_ang": 9.799}}, "modulus_under_this_load_from_the_elastic_constants_r2SCAN_GPa": 122, "the_same_from_a_parabola_through_the_path's_first_three_points_r2SCAN_GPa": 123, "structure_r2SCAN": {"cell_ang": [[-1.889, 1.889, 4.791], [1.889, -1.889, 4.791], [1.889, 1.889, -4.791]], "atoms_ang": ["Ti 0.000 0.000 0.000", "Ti 0.000 1.889 2.396", "O 0.000 0.000 1.986", "O 0.000 1.889 4.381", "O 0.000 1.889 0.410", "O 0.000 0.000 7.597"]}}, "path_r2SCAN": {"columns": ["strain_percent", "stress_GPa", "energy_meV_per_atom", "volume_change_percent", "strain_along_x_percent", "strain_along_y_percent", "the_Ti–O_bond_that_stretches_most_ang", "gap_eV"], "rows": ["0.0 | -0.02 | 0.0 | 0.0 | 0.0 | 0.0 | 1.986 | 2.56", "1.0 | 1.19 | 0.5 | 0.4 | -0.3 | -0.3 | 1.994 | 2.6", "2.5 | 2.9 | 2.6 | 1.0 | -0.7 | -0.7 | 2.007 | 2.65", "5.0 | 5.62 | 10.1 | 1.9 | -1.5 | -1.5 | 2.031 | 2.75", "7.5 | 8.14 | 22.0 | 2.7 | -2.3 | -2.3 | 2.056 | 2.81", "10.0 | 10.6 | 37.9 | 3.5 | -3.0 | -3.0 | 2.084 | 2.83", "12.5 | 12.9 | 57.6 | 4.3 | -3.7 | -3.7 | 2.116 | 2.86", "15.0 | 15.1 | 80.7 | 5.1 | -4.4 | -4.4 | 2.151 | 2.88", "17.5 | 16.6 | 106.3 | 5.9 | -5.1 | -5.1 | 2.19 | 2.91", "20.0 | 17.6 | 133.8 | 6.7 | -5.7 | -5.7 | 2.231 | 2.94", "22.5 | 17.8 | 161.7 | 7.5 | -6.3 | -6.3 | 2.276 | 2.97", "25.0 | 17.3 | 189.1 | 8.3 | -6.9 | -6.9 | 2.324 | 2.95"]}, "tests_of_stability_r2SCAN": {"columns": ["strain_percent", "lowest_phonon", "stiffness_of_the_softest_long_wave_GPa"], "rows": ["12.5 | 1.28 THz at q = (0, 0, 1) | 8.8", "15.0 | 1.00 THz at q = (0, 0, 1) | 0.1", "17.5 | 2.83i THz at q = (0.5, 0.5, 0) | -68.3", "20.0 | 4.46i THz at q = (0.5, 0.5, 0) | -334.4"]}, "path_PBEsol_strain_percent_and_stress_GPa": "0.0 0.01; 1.0 1.05; 2.5 2.56; 5.0 4.99; 7.5 7.39; 10.0 9.74; 12.5 12.0; 15.0 14.2; 17.5 16.0; 20.0 17.2; 22.5 17.7; 25.0 17.4; 27.5 16.4", "path_RPBE_strain_percent_and_stress_GPa": "0.0 -0.01; 1.0 1.0; 2.5 2.44; 5.0 4.75; 7.5 6.95; 10.0 8.96; 12.5 10.8; 15.0 12.3; 17.5 13.2; 20.0 13.5; 22.5 13.1", "at_the_highest_stress_r2SCAN": {"space_group": "I4_1/amd (141)", "stresses_xx_yy_zz_yz_xz_xy_GPa_tension_positive": [-0.01, -0.01, 17.8, 0.0, 0.0, 0.0], "bonds_in_the_cell_with_their_lengths_unstrained_and_here_ang": ["4 Ti–O: 1.99 to 2.28", "8 Ti–O: 1.93 to 1.89"], "structure": {"cell_ang": [[-1.769, 1.769, 5.869], [1.769, -1.769, 5.869], [1.769, 1.769, -5.869]], "atoms_ang": ["Ti 0.000 0.000 0.000", "Ti 0.000 1.769 2.935", "O 0.000 0.000 2.276", "O 0.000 1.769 5.210", "O 0.000 1.769 0.659", "O 0.000 0.000 9.463"]}}, "gaps_there_on_HSE06's_mesh_eV": {"HSE06": 4.08, "r2SCAN": 2.97}, "run_times": ["r²SCAN relaxation of the crystal, in VASP (6 atoms): 367 s on 16 vCPUs (AMD EPYC).", "r²SCAN relaxations along the path, in VASP (6 atoms): 771 s on 16 vCPUs (AMD EPYC).", "HSE06 single point at the peak, in VASP (6 atoms): 1,152 s on 32 vCPUs (AMD EPYC).", "r²SCAN single point at the peak, in VASP (6 atoms): 50 s on 16 vCPUs (AMD EPYC).", "r²SCAN phonons and stiffness of the unstrained crystal, in VASP (24 atoms): 643 s on 32 vCPUs (AMD EPYC).", "r²SCAN phonons and stiffness of the strained crystal, in VASP, 4 runs (24 atoms): 596 to 704 s each on 32 vCPUs (AMD EPYC).", "PBEsol relaxation of the crystal, in VASP (6 atoms): 35 s on 16 vCPUs (Intel Xeon).", "PBEsol relaxations along the path, in VASP (6 atoms): 257 s on 16 vCPUs (Intel Xeon).", "RPBE relaxation of the crystal, in VASP (6 atoms): 101 s on 16 vCPUs (AMD EPYC).", "RPBE relaxations along the path, in VASP (6 atoms): 426 s on 16 vCPUs (AMD EPYC)."]}